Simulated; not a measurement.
{"material": "amorphous Si₆₃Al₃₂Ti₅ oxynitride with 9% N", "family": "silicate, aluminate and oxynitride glasses", "design": {"Al": 32, "Mg": 0, "Sr": 0, "La": 0, "Y": 0, "Sc": 0, "Ta": 0, "Ti": 5, "nitrogen": 9}, "nominal_atomic_percent": {"Si": 22.82, "Al": 11.59, "Ti": 1.81, "O": 58.04, "N": 5.74}, "method": "One small cell of this glass, which a learned potential quenched from the melt. r²SCAN in the DFT code relaxed the atoms without spin, in a cell whose volume the potential had set, and HSE06 was run on the result. A gap lies between a cell's highest filled and lowest empty levels at Γ, so tail and defect states count. The formation energy is from the elements' crystals and O₂ and N₂ molecules, with no correction. The quench is many orders of magnitude faster than any real melt's, and the glass has no hydrogen or pores, so a deposited film may be denser or lighter. This composition may crystallise, unmix or lose nitrogen when it is really melted.", "check_against_measurements": "None of these values has been checked against measurements.", "atoms_in_the_cell": {"Al": 9, "N": 5, "O": 46, "Si": 19, "Ti": 1}, "shows_crystalline_order": false, "formation_energy_ev_per_atom": -2.729, "r2scan_gap_ev": 2.924, "hse06_gap_ev": 4.12, "relaxation": {"converged": true, "steps": 6, "energy_change_ev": -0.105, "largest_force_left_ev_per_angstrom": 0.041}, "structure_from_the_learned_potential": {"cubic_cell_side_angstrom": 10.364, "positions_angstrom": {"Al": [[7.664, 9.29, 8.441], [4.372, 9.466, 5.241], [5.899, 8.273, 10.08], [3.37, 0.678, 2.519], [1.082, 2.741, 6.427], [1.778, 8.854, 0.776], [1.414, 10.269, 5.051], [7.957, 3.952, 9.818], [1.341, 1.553, 0.463]], "N": [[5.376, 3.962, 6.619], [5.857, 9.49, 8.683], [9.864, 5.363, 5.861], [9.604, 5.112, 3.358], [6.845, 6.184, 5.201]], "O": [[2.346, 0.177, 1.152], [2.476, 3.746, 6.628], [10.141, 10.143, 4.513], [9.317, 6.91, 1.309], [7.152, 6.284, 2.485], [8.703, 2.422, 9.579], [9.829, 7.69, 4.196], [0.426, 1.992, 1.96], [2.41, 2.907, 0.3], [2.347, 3.642, 2.819], [4.291, 4.589, 0.86], [4.236, 2.089, 2.054], [4.981, 1.799, 8.439], [7.348, 2.419, 7.437], [1.637, 6.437, 4.51], [0.999, 1.126, 9.172], [2.106, 1.138, 3.827], [3.22, 10.276, 8.387], [0.885, 9.291, 7.682], [1.63, 0.995, 6.486], [8.535, 9.194, 2.441], [4.234, 9.722, 3.424], [2.637, 8.775, 5.332], [4.812, 7.12, 3.334], [7.763, 7.798, 7.24], [3.875, 4.991, 8.53], [5.373, 8.238, 5.837], [9.914, 2.56, 7.168], [5.17, 8.737, 1.203], [2.697, 8.08, 2.049], [7.837, 8.598, 10.191], [2.05, 7.961, 9.669], [8.328, 5.02, 8.469], [4.689, 0.375, 6.332], [3.758, 6.019, 5.949], [10.114, 7.08, 8.534], [8.682, 0.226, 7.987], [7.827, 3.608, 5.065], [6.115, 3.948, 9.339], [0.33, 2.986, 4.623], [8.275, 4.478, 1.029], [5.587, 4.544, 3.904], [0.061, 9.168, 0.682], [5.595, 6.544, 9.883], [7.689, 8.904, 4.887], [1.844, 7.009, 7.14]], "Si": [[8.771, 1.844, 8.072], [1.174, 7.83, 8.353], [9.024, 8.489, 1.03], [1.704, 0.279, 8.031], [1.236, 2.504, 3.234], [0.035, 6.235, 4.439], [6.418, 4.468, 5.338], [4.78, 0.22, 7.97], [2.532, 7.071, 5.701], [6.035, 6.099, 3.615], [3.379, 3.359, 1.488], [6.893, 7.793, 5.798], [4.23, 8.32, 2.409], [4.904, 5.109, 9.788], [5.933, 2.968, 7.917], [9.335, 4.124, 4.758], [3.779, 4.672, 6.913], [8.608, 5.653, 2.039], [9.04, 9.076, 3.99]], "Ti": [[9.001, 6.207, 7.422]]}}, "structure_relaxed_by_dft": {"cubic_cell_side_angstrom": 10.364, "positions_angstrom": {"Al": [[7.661, 9.326, 8.448], [4.399, 9.461, 5.229], [5.869, 8.272, 10.058], [3.383, 0.68, 2.51], [1.089, 2.745, 6.419], [1.772, 8.85, 0.797], [1.413, 10.262, 5.059], [7.968, 3.969, 9.812], [1.311, 1.555, 0.469]], "N": [[5.379, 3.958, 6.602], [5.848, 9.495, 8.659], [9.836, 5.378, 5.87], [9.595, 5.1, 3.366], [6.852, 6.195, 5.204]], "O": [[2.336, 0.173, 1.157], [2.486, 3.747, 6.611], [10.151, 10.095, 4.516], [9.336, 6.911, 1.309], [7.173, 6.316, 2.496], [8.754, 2.462, 9.568], [9.789, 7.655, 4.158], [0.412, 1.992, 1.972], [2.389, 2.899, 0.286], [2.344, 3.633, 2.809], [4.286, 4.574, 0.844], [4.231, 2.094, 2.039], [4.967, 1.802, 8.416], [7.35, 2.413, 7.451], [1.626, 6.437, 4.541], [0.963, 1.115, 9.177], [2.108, 1.13, 3.833], [3.207, 10.281, 8.412], [0.89, 9.263, 7.704], [1.605, 0.985, 6.503], [8.552, 9.198, 2.42], [4.245, 9.716, 3.413], [2.66, 8.759, 5.349], [4.831, 7.126, 3.338], [7.805, 7.82, 7.245], [3.875, 4.968, 8.518], [5.414, 8.27, 5.875], [9.914, 2.595, 7.153], [5.114, 8.726, 1.174], [2.669, 8.063, 2.085], [7.825, 8.594, 10.183], [2.109, 7.957, 9.694], [8.313, 5.047, 8.445], [4.643, 0.383, 6.316], [3.763, 6.027, 5.954], [10.14, 7.069, 8.611], [8.694, 0.254, 8.003], [7.817, 3.605, 5.063], [6.127, 3.938, 9.324], [0.334, 2.984, 4.633], [8.249, 4.497, 1.026], [5.615, 4.561, 3.889], [0.053, 9.151, 0.614], [5.588, 6.533, 9.871], [7.686, 8.903, 4.866], [1.85, 6.985, 7.176]], "Si": [[8.785, 1.865, 8.07], [1.203, 7.821, 8.401], [9.022, 8.484, 1.008], [1.684, 0.269, 8.049], [1.234, 2.513, 3.226], [0.023, 6.227, 4.442], [6.421, 4.48, 5.331], [4.755, 0.225, 7.951], [2.521, 7.062, 5.73], [6.06, 6.117, 3.625], [3.365, 3.346, 1.465], [6.923, 7.797, 5.815], [4.213, 8.299, 2.402], [4.905, 5.094, 9.781], [5.933, 2.964, 7.903], [9.321, 4.129, 4.779], [3.788, 4.672, 6.902], [8.609, 5.658, 2.035], [9.032, 9.059, 3.966]], "Ti": [[9.046, 6.231, 7.46]]}}, "run_times": ["a learned potential's quench at 7 K/ps in LAMMPS, 4 melts to a run, 4 runs (398 to 403 atoms): 2,963 to 4,656 s each on 4 vCPUs (AMD EPYC, Intel Xeon).", "a learned potential's quench of 6 small cells in LAMMPS (80 atoms): 249 s on 4 vCPUs (AMD EPYC).", "r²SCAN relaxation, 6 runs (80 atoms): 25 to 101 s each on 16 vCPUs (AMD EPYC, Intel Xeon).", "r²SCAN single point, 6 runs (80 atoms): 6 to 15 s each on 16 vCPUs (AMD EPYC, Intel Xeon).", "HSE06 single point, 6 runs (80 atoms): 14 to 52 s each on 16 vCPUs (AMD EPYC, Intel Xeon)."]}